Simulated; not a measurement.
{"material": "Fd-3m ZnAl₂S₄(111) on P-3m1 MgI₂(0001)", "family": "junctions of semiconductors and insulators", "design": {"substrate": "MgI2", "film": "ZnAl2S4", "fit": 1}, "method": "One abrupt interface between two stoichiometric slabs in vacuum, at 0 K, with the film strained to the substrate. Indices are on the axes of each space group's standard setting. Each crystal was relaxed beforehand in r²SCAN+rVV10 in VASP. The learned potential PET-MAD ranked its faces and endings, and with D3 chose the arrangement, and but for magnetic metals and some other magnets set the film's thinning and inner displacements and each slab's far face, which DFT holds as they are. r²SCAN+rVV10 in our DFT code (PAW, 480 eV, dipole correction) relaxed up to 6 Å on each side of the interface, and the same atoms of each slab alone, for up to three pairs of endings. The values are those of the pair with the highest work of separation less the cost of its two cuts, which is the potential's less what the bare slabs gain in DFT. Band edges are those of the unstrained bulk crystals in HSE06, plus any spin–orbit shift from r²SCAN in VASP, lined up by the atoms' potentials in each slab's middle, and followed to the interface along any field there.", "check_against_measurements": {"summary": "The valence offsets were compared with published measurements on 103 pairs, whatever face was measured, and the conduction offsets on 40, many of them derived from measured gaps. They were 0.91 and 0.93 eV off (root mean square). Half of the valence offsets were within 0.38 eV, but 19 missed by over 1 eV, and the worst by 3.9 eV. Sorted afterwards, those with a face that is said to be made neutral by a partly filled plane, or with a warning of a field, did no better than predicting no change, and those with a gap of over 6 eV were about 1.2 eV off. The work and the dipole are unchecked. About a fifth of the library was added after this comparison: most of its magnets, ordered alloys and semimetals, every crystal of over 24 atoms, and those with Pr, Nd or a noble gas.", "properties": {"valence offset": {"bar": "missed, with a mean error in a change of 0.92 eV, against a bar of 0.35 and 1.76 for predicting no change", "least_change_taken_as_resolved": "0.95 eV"}, "conduction offset": {"bar": "missed, with a mean error in a change of 0.70 eV, against a bar of 0.35 and 1.42 for predicting no change", "least_change_taken_as_resolved": "0.95 eV"}}}, "known_limit": "Our DFT code often warns that a k-mesh, which is shifted off Γ, lacks the crystal's symmetry. For 107 bulk crystals with that warning, the HSE06 gaps were within 0.1 eV of VASP's. Its effect on the slabs is untested.", "warnings": ["Nothing tests how far the two crystals would react in time, or whether this interface could be grown. Other faces, endings or oxygen contents can give very different values."], "caution": "Some of these results are doubtful; see the notes after them.", "substrate": {"formula": "MgI2", "space_group": "P-3m1", "lattice_lengths_A": [4.155, 4.155, 6.869], "face": "(0001)", "cells_in_the_ending": 1, "outer_planes_before_relaxing": "I, Mg at 1.7 Å", "on_the_relaxed_bare_face": "each element's outermost atom lies at a depth of 0.0 Å for I and 1.7 Å for Mg", "hse06_gap_eV": 4.14, "r2scan_rvv10_gap_without_spin_orbit_coupling_eV": 4.08, "spin_orbit_coupling_included": true, "bare_ionisation_energy_eV": 6.64, "bare_electron_affinity_eV": 2.5}, "film": {"formula": "ZnAl2S4", "space_group": "Fd-3m", "lattice_lengths_A": [9.982, 9.982, 9.982], "face": "(111)", "cells_in_the_ending": 2, "outer_planes_before_relaxing": "Al, Zn₂ at 0.7 Å, S₈ at 1.5 Å, Al₆ at 2.9 Å", "on_the_relaxed_bare_face": "each element's outermost atom lies at a depth of 0.0 Å for Al, 0.5 Å for Zn and 0.7 Å for S", "note": "The lattice lengths are the unstrained crystal's, and the bare levels the strained film's.", "hse06_gap_eV": 3.41, "r2scan_rvv10_gap_without_spin_orbit_coupling_eV": 2.87, "spin_orbit_coupling_included": true, "bare_ionisation_energy_eV": 6.26, "bare_electron_affinity_eV": 2.85}, "fit": "2 cells of ZnAl₂S₄(111) on 6 of MgI₂(0001), with [1-10] along [1-100], in 89.7 Å² and 166 atoms; the film is strained by +2.0% and +2.0% in the plane and −0.9% along its normal", "values": {"valence_offset_eV": 1.51, "conduction_offset_eV": 0.78, "work_of_separation_J_per_m2": 0.39, "shortest_distance_across_A": 2.66, "interface_dipole_eV": 1.13, "alignment": "staggered (type II), with the lower conduction edge in MgI₂ and the higher valence edge in ZnAl₂S₄"}, "standard_errors": {}, "definitions": {"valence_offset_eV": "The film's valence edge less the substrate's.", "conduction_offset_eV": "The film's conduction edge less the substrate's.", "work_of_separation_J_per_m2": "The energy to part the interface into two relaxed slabs, with the film still strained.", "shortest_distance_across_A": "The shortest distance between an atom of the substrate and one of the film.", "interface_dipole_eV": "How far joining raises the film's levels against the substrate's, from where a common vacuum level puts them."}, "search": ["the learned potential PET-MAD, with D3's dispersion, relaxed 32 placings, and has a work of separation of 0.42 J/m² for this one", "MgI₂ ends, before relaxing and in one cell of its face, in I, Mg at 1.7 Å", "ZnAl₂S₄(111) is made neutral by a partly filled outer plane, and ends, before relaxing and in 2 cells of its face, in Al, Zn₂ at 0.7 Å, S₈ at 1.5 Å, Al₆ at 2.9 Å"], "other_endings": [], "bonding": "shortest distance across 2.66 Å (Al–I, the film's atom first); contacts within 1.17 times their covalent radii and 0.7 Å of both atoms' shortest: Al–I 1.1 per nm² at 2.66 Å", "structure": {"cell_A": [[0.0, 7.197, 0.0], [-12.466, 0.0, 0.0], [0.0, 0.0, 56.0]], "symbols": "I Mg I I Mg I I Mg I I Mg I I Mg I I Mg I I Mg I I Mg I I Mg I I Mg I I Mg I I Mg I I Mg I I Mg I I Mg I I Mg I I Mg I I Mg I Al Zn Zn S S S S S S S S Al Al Al Al Al Al S S S S S S S S Zn Zn Al Al Zn Zn S S S S S S S S Al Al Al Al Al Al S S S S S S S S Zn Zn Al Al Zn Zn S S S S S S S S Al Al Al Al Al Al S S S S S S S S Zn Zn Al Al Zn Zn S S S S S S S S Al Al Al Al Al Al S S S S S S S S Zn Zn Al", "substrate_atoms": 54, "positions_from_the_learned_potential_A": [[-6.24, 1.2, 7.39], [-8.32, 7.19, 9.04], [-8.32, 2.39, 10.7], [-6.23, 1.2, 14.22], [-8.31, 0.0, 15.89], [-8.31, 2.4, 17.55], [-6.28, 1.24, 20.98], [-8.32, 0.05, 22.72], [-8.31, 2.41, 24.37], [-8.31, 4.79, 7.39], [-10.39, 3.59, 9.04], [-10.39, 5.99, 10.7], [-8.31, 4.8, 14.22], [-10.39, 3.6, 15.89], [-10.39, 6.0, 17.55], [-8.3, 4.85, 21.04], [-10.31, 3.64, 22.73], [-10.37, 6.02, 24.37], [-2.08, 1.2, 7.39], [-4.16, 7.19, 9.04], [-4.16, 2.39, 10.7], [-2.08, 1.2, 14.22], [-4.16, 0.0, 15.89], [-4.16, 2.4, 17.55], [-2.06, 1.08, 21.06], [-4.33, 0.07, 22.62], [-4.17, 2.37, 24.35], [-4.16, 4.79, 7.39], [-6.24, 3.59, 9.04], [-6.24, 5.99, 10.7], [-4.16, 4.8, 14.22], [-6.23, 3.6, 15.89], [-6.23, 6.0, 17.55], [-4.14, 4.8, 21.09], [-6.28, 3.6, 22.72], [-6.23, 6.01, 24.35], [-10.39, 1.2, 7.39], [-0.0, 7.19, 9.04], [-0.0, 2.39, 10.7], [-10.39, 1.2, 14.22], [0.0, 0.0, 15.89], [-0.0, 2.4, 17.55], [-10.36, 1.26, 21.0], [-12.28, 0.02, 22.63], [-0.01, 2.38, 24.36], [-0.0, 4.79, 7.39], [-2.08, 3.59, 9.04], [-2.08, 5.99, 10.7], [-0.0, 4.8, 14.22], [-2.08, 3.6, 15.89], [-2.08, 6.0, 17.55], [-0.03, 4.77, 21.12], [-2.12, 3.42, 22.64], [-2.08, 5.99, 24.34], [-4.11, 2.39, 48.61], [-12.13, 2.39, 47.84], [-6.45, 5.99, 48.06], [-11.35, 4.38, 47.94], [-2.11, 2.38, 47.85], [-11.35, 0.39, 47.93], [-5.12, 0.63, 47.85], [-8.57, 5.98, 47.97], [-5.13, 4.14, 47.85], [-8.28, 2.38, 47.77], [-2.09, 5.98, 47.72], [-2.99, 4.29, 46.37], [-6.41, 2.39, 46.37], [-2.99, 0.48, 46.38], [-9.39, 0.58, 46.6], [-12.43, 5.98, 46.56], [-9.39, 4.18, 46.6], [-4.15, 2.38, 45.26], [-10.37, 5.98, 45.22], [-1.07, 0.45, 45.05], [-10.21, 2.38, 45.11], [-1.07, 4.32, 45.05], [-7.37, 4.08, 45.07], [-4.03, 5.98, 45.05], [-7.37, 0.68, 45.08], [-12.39, 2.38, 44.32], [-6.27, 5.98, 44.31], [-8.31, 2.38, 43.61], [-2.07, 5.98, 43.61], [-4.15, 2.38, 42.87], [-10.38, 5.98, 42.87], [-3.04, 4.32, 42.13], [-6.38, 2.39, 42.13], [-3.04, 0.44, 42.13], [-9.27, 0.72, 42.13], [-0.15, 5.98, 42.13], [-9.27, 4.04, 42.13], [-12.46, 2.38, 42.03], [-6.23, 5.98, 42.03], [-7.27, 4.18, 40.76], [-10.39, 2.38, 40.75], [-7.27, 0.58, 40.76], [-1.04, 0.58, 40.76], [-4.15, 5.98, 40.75], [-1.03, 4.18, 40.76], [-8.3, 2.38, 39.49], [-2.07, 5.98, 39.49], [-5.26, 0.44, 39.38], [-1.92, 2.38, 39.38], [-5.27, 4.32, 39.38], [-11.5, 4.04, 39.38], [-8.15, 5.98, 39.38], [-11.5, 0.72, 39.38], [-4.16, 2.38, 38.64], [-10.39, 5.98, 38.64], [-12.46, 2.38, 37.9], [-6.23, 5.98, 37.9], [-8.3, 2.38, 37.16], [-2.07, 5.98, 37.16], [-7.19, 4.32, 36.42], [-10.54, 2.39, 36.42], [-7.19, 0.44, 36.42], [-0.96, 0.72, 36.42], [-4.3, 5.98, 36.42], [-0.96, 4.04, 36.42], [-4.15, 2.38, 36.31], [-10.39, 5.98, 36.31], [-11.42, 4.18, 35.04], [-2.07, 2.38, 35.04], [-11.42, 0.58, 35.04], [-5.19, 0.58, 35.04], [-8.31, 5.98, 35.04], [-5.19, 4.18, 35.04], [-12.46, 2.38, 33.78], [-6.23, 5.98, 33.78], [-9.42, 0.44, 33.67], [-6.08, 2.38, 33.67], [-9.43, 4.32, 33.67], [-3.19, 4.04, 33.67], [-12.31, 5.98, 33.67], [-3.19, 0.72, 33.67], [-8.31, 2.38, 32.93], [-2.08, 5.98, 32.93], [-4.15, 2.38, 32.19], [-10.38, 5.98, 32.19], [-12.42, 2.38, 31.48], [-6.29, 5.98, 31.47], [-11.33, 4.29, 30.73], [-2.2, 2.38, 30.76], [-11.32, 0.48, 30.73], [-5.15, 0.72, 30.75], [-8.48, 5.98, 30.7], [-5.15, 4.05, 30.75], [-8.32, 2.38, 30.58], [-2.07, 5.98, 30.58], [-3.2, 4.1, 29.42], [-6.26, 2.38, 29.23], [-3.2, 0.67, 29.42], [-9.32, 0.59, 29.2], [-12.32, 5.98, 29.42], [-9.31, 4.18, 29.2], [-4.13, 2.38, 28.1], [-10.42, 5.98, 28.06], [-1.11, 0.49, 27.99], [-10.18, 2.39, 27.85], [-1.11, 4.27, 27.99], [-7.34, 4.01, 27.87], [-4.06, 5.98, 28.0], [-7.34, 0.76, 27.87], [-12.32, 2.38, 27.65], [-6.44, 5.98, 27.93], [-2.1, 5.98, 26.99]], "relaxed_positions_A": [[-6.24, 1.2, 7.39], [-8.32, 7.19, 9.04], [-8.32, 2.39, 10.7], [-6.23, 1.2, 14.22], [-8.31, 0.0, 15.89], [-8.31, 2.4, 17.55], [-6.28, 1.24, 21.0], [-8.32, 0.05, 22.78], [-8.31, 2.41, 24.43], [-8.31, 4.79, 7.39], [-10.39, 3.59, 9.04], [-10.39, 5.99, 10.7], [-8.31, 4.8, 14.22], [-10.39, 3.6, 15.89], [-10.39, 6.0, 17.55], [-8.3, 4.85, 21.06], [-10.31, 3.63, 22.78], [-10.39, 6.02, 24.4], [-2.08, 1.2, 7.39], [-4.16, 7.19, 9.04], [-4.16, 2.39, 10.7], [-2.08, 1.2, 14.22], [-4.16, 0.0, 15.89], [-4.16, 2.4, 17.55], [-2.07, 1.09, 21.06], [-4.32, 0.06, 22.67], [-4.16, 2.37, 24.38], [-4.16, 4.79, 7.39], [-6.24, 3.59, 9.04], [-6.24, 5.99, 10.7], [-4.16, 4.8, 14.22], [-6.23, 3.6, 15.89], [-6.23, 6.0, 17.55], [-4.15, 4.8, 21.1], [-6.29, 3.6, 22.78], [-6.23, 6.01, 24.4], [-10.39, 1.2, 7.39], [-0.0, 7.19, 9.04], [-0.0, 2.39, 10.7], [-10.39, 1.2, 14.22], [0.0, 0.0, 15.89], [0.0, 2.4, 17.55], [-10.36, 1.26, 21.01], [-12.29, 0.02, 22.66], [-0.01, 2.38, 24.38], [-0.0, 4.79, 7.39], [-2.08, 3.59, 9.04], [-2.08, 5.99, 10.7], [0.0, 4.8, 14.22], [-2.08, 3.6, 15.89], [-2.08, 6.0, 17.55], [-0.02, 4.77, 21.11], [-2.12, 3.43, 22.67], [-2.08, 5.98, 24.36], [-4.12, 2.39, 48.63], [-12.13, 2.39, 47.86], [-6.45, 5.99, 48.08], [-11.35, 4.38, 47.96], [-2.11, 2.38, 47.87], [-11.36, 0.39, 47.95], [-5.12, 0.63, 47.87], [-8.58, 5.98, 47.99], [-5.13, 4.14, 47.87], [-8.29, 2.38, 47.79], [-2.09, 5.98, 47.75], [-3.0, 4.29, 46.39], [-6.42, 2.39, 46.39], [-3.0, 0.48, 46.4], [-9.4, 0.58, 46.63], [-12.43, 5.98, 46.59], [-9.39, 4.18, 46.62], [-4.16, 2.38, 45.28], [-10.38, 5.98, 45.24], [-1.07, 0.45, 45.07], [-10.22, 2.38, 45.13], [-1.07, 4.32, 45.07], [-7.37, 4.08, 45.09], [-4.04, 5.98, 45.08], [-7.37, 0.68, 45.1], [-12.39, 2.38, 44.34], [-6.28, 5.98, 44.33], [-8.31, 2.38, 43.63], [-2.08, 5.98, 43.63], [-4.15, 2.38, 42.89], [-10.39, 5.98, 42.89], [-3.04, 4.32, 42.15], [-6.39, 2.39, 42.15], [-3.04, 0.44, 42.15], [-9.27, 0.72, 42.15], [-0.15, 5.98, 42.15], [-9.27, 4.04, 42.15], [-12.47, 2.38, 42.05], [-6.24, 5.98, 42.05], [-7.27, 4.18, 40.78], [-10.39, 2.38, 40.78], [-7.27, 0.58, 40.78], [-1.04, 0.58, 40.78], [-4.16, 5.98, 40.78], [-1.04, 4.18, 40.78], [-8.31, 2.38, 39.51], [-2.08, 5.98, 39.51], [-5.27, 0.44, 39.4], [-1.92, 2.38, 39.4], [-5.27, 4.32, 39.4], [-11.5, 4.04, 39.4], [-8.16, 5.98, 39.4], [-11.51, 0.72, 39.4], [-4.16, 2.38, 38.66], [-10.39, 5.98, 38.66], [-12.47, 2.38, 37.92], [-6.23, 5.98, 37.92], [-8.31, 2.38, 37.18], [-2.08, 5.98, 37.18], [-7.2, 4.32, 36.44], [-10.54, 2.39, 36.44], [-7.2, 0.44, 36.44], [-0.96, 0.72, 36.44], [-4.31, 5.98, 36.44], [-0.96, 4.04, 36.44], [-4.16, 2.38, 36.34], [-10.39, 5.98, 36.34], [-11.43, 4.18, 35.07], [-2.08, 2.38, 35.07], [-11.43, 0.58, 35.07], [-5.2, 0.58, 35.07], [-8.31, 5.98, 35.07], [-5.19, 4.18, 35.07], [-12.46, 2.38, 33.8], [-6.23, 5.98, 33.8], [-9.42, 0.44, 33.69], [-6.08, 2.38, 33.69], [-9.43, 4.32, 33.69], [-3.19, 4.04, 33.69], [-12.31, 5.98, 33.69], [-3.2, 0.72, 33.69], [-8.31, 2.38, 32.95], [-2.08, 5.98, 32.95], [-4.16, 2.38, 32.21], [-10.39, 5.98, 32.21], [-12.42, 2.38, 31.51], [-6.28, 5.98, 31.5], [-11.33, 4.29, 30.74], [-2.2, 2.38, 30.76], [-11.33, 0.48, 30.74], [-5.15, 0.72, 30.75], [-8.48, 5.98, 30.71], [-5.15, 4.05, 30.75], [-8.32, 2.38, 30.59], [-2.07, 5.98, 30.58], [-3.2, 4.1, 29.43], [-6.25, 2.38, 29.24], [-3.2, 0.67, 29.43], [-9.32, 0.58, 29.22], [-12.32, 5.98, 29.43], [-9.32, 4.19, 29.22], [-4.12, 2.38, 28.09], [-10.42, 5.98, 28.06], [-1.11, 0.5, 27.97], [-10.17, 2.38, 27.86], [-1.11, 4.27, 27.97], [-7.34, 4.0, 27.87], [-4.07, 5.98, 27.98], [-7.34, 0.76, 27.87], [-12.31, 2.38, 27.71], [-6.46, 5.98, 28.02], [-2.11, 5.98, 27.02]], "largest_force_eV_per_A": 0.014}, "notes_on_the_results": {"warnings": ["ZnAl₂S₄'s bare levels, and so the dipole, are those of its partly filled plane, and may be far from a real surface's. So may the line-up, where the crystals hardly bond."]}, "run_times": ["structure search with the learned potential PET-MAD and D3 (166 atoms): 489 s on 16 vCPUs (AMD EPYC).", "r²SCAN+rVV10 potentials and edges of a bulk crystal in our DFT code, 2 runs (3 to 14 atoms): 5 to 11 s each on 16 vCPUs (AMD EPYC, Intel Xeon).", "HSE06 band edges of a bulk crystal in our DFT code, 2 runs (3 to 14 atoms): 6 to 12 s each on 16 vCPUs (AMD EPYC).", "r²SCAN+rVV10 relaxation of a slab in our DFT code, 3 runs (54 to 166 atoms): 37 to 410 s each on 16 vCPUs (AMD EPYC, Intel Xeon).", "r²SCAN+rVV10 single point of a slab in our DFT code, 3 runs (54 to 166 atoms): 19 to 257 s each on 16 vCPUs (AMD EPYC)."]}